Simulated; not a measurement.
{"property": "nucleation of a metal on a surface: a small cluster, flat against heaped", "metal": "Bi", "atoms": 2, "substrate": "Si(100)-(2×1), with one H on each dimer atom", "series": ["Bi clusters on Si(100)-(2×1), with one H on each dimer atom, by the number of atoms", "Clusters of 2 atoms on Si(100)-(2×1), with one H on each dimer atom, by the metal", "Clusters of 2 Bi atoms, by the substrate"], "slab": "The slab was cut from the bulk crystal, with 7 atomic layers and an H-capped back. The lowest 2 layers and their H are held. Its cell has 80 atoms. This is the flat monohydride, whereas a wafer that was last cleaned in HF is rougher and richer in H.", "method": "Plane-wave PAW DFT, with a dipole correction, a 2×2 k-mesh shifted off Γ and 0.03 eV of Gaussian smearing, from which the energies are extrapolated to none. r²SCAN+rVV10 (cutoff 510 eV) chose the structures. PBEsol (510 eV) and rev-vdW-DF2 (510 eV) relaxed those again wherever they give a value, with no wider search. All are on r²SCAN+rVV10's lattice. HSE06+D3(BJ) (510 eV) gives single points on r²SCAN+rVV10's structures. In the DFT code each final energy had a search for lower electronic states with collinear spins, which doesn't try every magnetic order. There is no spin–orbit, zero-point or thermal term, and no vibrations were calculated. The free atom is in each method's lowest state, which needn't be the real atom's.", "search": "The learned potentials PET-MAD-S v1.6.0 and PET-OMat-S v1.0.0 (with D3) and a third one relaxed 350 random, grown and altered starts, and any that split or came within 4.3 Å of its periodic image was dropped. r²SCAN+rVV10 at 450 eV on a 1×1 k-mesh shifted off Γ began to relax 17 of their low structures, and went on with 9, of which 4 had the full settings. A potential also chose some of the relaxations' steps, but every structure here ends on DFT's own forces (at most 0.06 eV/Å, or 0.08 in the other relaxed methods).", "definitions": "A cluster is heaped if an atom sits on top of others, or stands over 1.2 Å above one and clearly further from the slab, so an upright one counts. Any other is called flat, and can be tilted, puckered or even three-dimensional. Either may be a saddle. One under which a bond of the slab has parted counts apart, as reacted. Reactions, alloying and defects weren't searched for. But for their difference, the energies are of the lower of flat and heaped, and a positive binding is a gain.", "known_errors": "This method missed our own marks against measurements. In r²SCAN+rVV10, dimers' binding on metals had a median error of 47% (0.09 eV; always guessing the measured median gives 34%), too strong in 6 of 14, with the right sign in 10 of 11 changes over 0.1 eV. Lone atoms' binding, nearly all on metals, had a median error of 26% (0.53 eV; always guessing the measured median gives 15%), too strong in 21 of 26, with the right sign in 48 of 62 changes over 0.1 eV. Whether the flat cluster of six is the lower gave the observed wetting in 50 of 59 pairs, and wrongly said 'wets' in 9 and 'does not wet' in 0, while guessing that metals alone are wetted gets 50. No nitride, silica or passivated face was among these. A search of twice the effort from another seed, on 25 random pairs of this sort, ended over 0.1 eV lower for 8 of 129 structures and as much higher for 1 (by at most 1.2 eV, or 11% of that one's binding against free atoms). It found 6 forms that the first hadn't, and missed 3. With a denser mesh (and a metal one layer thicker) or a wider sheet, the binding per atom of 12 clusters of four against free atoms moved by at most 0.09 eV (2%). Heaped less flat moved by at most 0.11 eV (10% of its mean size), but for one case whose new search missed the lowest heap, by 2.0 eV.", "doubts": ["Some of these results are doubtful; see the notes after them."], "energies_eV": {"heaped less flat, for the whole cluster (positive if flat is lower)": {"r²SCAN+rVV10": -0.02, "PBEsol": -0.05, "rev-vdW-DF2": 0.0, "HSE06+D3(BJ)": -0.03}, "binding per atom, against lone adatoms": {"r²SCAN+rVV10": 1.01, "PBEsol": 1.23, "rev-vdW-DF2": 1.33, "HSE06+D3(BJ)": 0.99}, "binding of the last atom, against a lone adatom": {"r²SCAN+rVV10": 2.03, "PBEsol": 2.45, "rev-vdW-DF2": 2.65, "HSE06+D3(BJ)": 1.97}, "binding per atom, against free atoms": {"r²SCAN+rVV10": 1.27, "PBEsol": 1.66, "rev-vdW-DF2": 1.63, "HSE06+D3(BJ)": 1.45}}, "agreement_on_the_sign": {"heaped less flat, for the whole cluster (positive if flat is lower)": "too close to tell, as a value is within 0.05 eV of zero", "binding per atom, against lone adatoms": "all 4 methods agree"}, "structures_in_r²SCAN+rVV10": {"surface_cell_ang": [[10.87, 0.0], [0.0, 10.87]], "flat": {"shape": "a line", "raised_atoms": 0, "distances_between_neighbours_ang": [2.66], "each_atom's_nearest_in_the_slab_ang": ["H 3.10, H 3.11", "H 3.10, H 3.11"], "heights_over_the_clean_slab's_highest_atom_but_H_ang": [3.68, 3.68], "largest_move_of_a_slab_atom_but_H_ang": 0.01, "bader_charge_e": 0.06, "atoms'_Hirshfeld_moments_muB": [-0.7, 0.7], "moment_of_the_cell_muB": 0.0, "highest_filled_and_lowest_empty_level_on_the_mesh_from_the_vacuum_eV": [-5.33, -3.65], "binding_within_the_cluster_lifted_off_and_frozen_eV": 2.24, "binding_of_that_frozen_cluster_to_the_slab_eV": 0.28, "distance_to_its_periodic_image_ang": 9.2, "atoms_from_its_middle_ang": ["Bi 0.94 -0.94 0.00", "Bi -0.94 0.94 0.00"], "nearest_slab_atoms_ang": ["H -0.11 2.87 -2.29", "H 0.11 -2.87 -2.29", "H -2.87 0.11 -2.29", "H 2.87 -0.11 -2.29"]}, "heaped": {"shape": "a line", "raised_atoms": 1, "distances_between_neighbours_ang": [2.66], "each_atom's_nearest_in_the_slab_ang": ["H 4.57", "H 3.07, H 3.07, H 3.07, H 3.08"], "heights_over_the_clean_slab's_highest_atom_but_H_ang": [5.03, 2.38], "largest_move_of_a_slab_atom_but_H_ang": 0.03, "bader_charge_e": 0.06, "atoms'_Hirshfeld_moments_muB": [0.7, -0.6], "moment_of_the_cell_muB": 0.0, "highest_filled_and_lowest_empty_level_on_the_mesh_from_the_vacuum_eV": [-5.3, -3.62], "binding_within_the_cluster_lifted_off_and_frozen_eV": 2.24, "binding_of_that_frozen_cluster_to_the_slab_eV": 0.3, "distance_to_its_periodic_image_ang": 10.9, "atoms_from_its_middle_ang": ["Bi 0.04 0.07 1.33", "Bi -0.04 -0.07 -1.33"], "nearest_slab_atoms_ang": ["H -0.17 2.84 -2.30", "H 2.87 -0.20 -2.30", "H -2.95 0.06 -2.30", "H 0.09 -2.98 -2.30"]}}, "states_in_HSE06+D3(BJ)": {"flat": {"moment_of_the_cell_muB": 0.0, "highest_filled_and_lowest_empty_level_on_the_mesh_from_the_vacuum_eV": [-5.58, -3.47]}, "heaped": {"moment_of_the_cell_muB": 0.0, "highest_filled_and_lowest_empty_level_on_the_mesh_from_the_vacuum_eV": [-5.52, -3.45]}, "clean slab": {"band_edges_from_the_vacuum_on_a_2x2_mesh_through_Gamma_eV": [-5.43, -3.59]}, "D3's_part_of_heaped_less_flat_which_can_jump_with_coordination_eV": -0.05}, "lone_adatom": {"binding_against_the_free_atom_eV": {"r²SCAN+rVV10": 0.26, "PBEsol": 0.43, "rev-vdW-DF2": 0.3, "HSE06+D3(BJ)": 0.46}, "in_r²SCAN+rVV10": {"each_atom's_nearest_in_the_slab_ang": ["H 3.09, H 3.09, H 3.09, H 3.09"], "heights_over_the_clean_slab's_highest_atom_but_H_ang": [2.41], "largest_move_of_a_slab_atom_but_H_ang": 0.03, "bader_charge_e": 0.08, "atoms'_Hirshfeld_moments_muB": [2.5], "moment_of_the_cell_muB": 3.0, "highest_filled_and_lowest_empty_level_on_the_mesh_from_the_vacuum_eV": [-5.19, -3.57]}}, "free_atom's_unpaired_electrons": {"r²SCAN+rVV10": 3.0, "PBEsol": 3.0, "rev-vdW-DF2": 3.0, "HSE06+D3(BJ)": 3.0}, "clean_slab_in_r²SCAN+rVV10": {"band_edges_from_the_vacuum_on_a_2x2_mesh_through_Gamma_eV": [-5.19, -3.77]}, "notes_on_the_results": {"doubts": ["With 1 Bi a reacted structure lies lower in r²SCAN+rVV10, so the intact ones that the energies use are only metastable."]}, "run_times": ["relaxations with a learned potential, and not DFT, 6 runs (81 to 82 atoms): 1 to 7 s each on one shared H100.", "search for a cluster's structures on the learned potential PET-MAD-S v1.6.0, 2 runs (81 to 82 atoms): 366 s each on 8 vCPUs (AMD EPYC).", "search for a cluster's structures on the learned potential PET-OMat-S v1.0.0, 2 runs (81 to 82 atoms): 216 to 278 s each on 8 vCPUs (AMD EPYC).", "r²SCAN+rVV10 points of a first look at a cluster, in the DFT code, 8 runs (81 to 82 atoms): 98 to 316 s each on 8 vCPUs (AMD EPYC, AMD EPYC 9755, Intel Xeon).", "r²SCAN+rVV10 points of a first look at a cluster (first steps chosen on PET-MAD-S v1.6.0, corrected to them), in the DFT code, 10 runs (81 to 82 atoms): 91 to 349 s each on 8 vCPUs (AMD EPYC, AMD EPYC 9755, Intel Xeon).", "r²SCAN+rVV10 points of a first look at a cluster (first steps chosen on PET-OMat-S v1.0.0, corrected to them), in the DFT code, 11 runs (81 to 82 atoms): 135 to 355 s each on 8 vCPUs (AMD EPYC, AMD EPYC 9755, Intel Xeon).", "r²SCAN+rVV10 points that relax a cluster, in the DFT code, 2 runs (82 atoms): 41 to 53 s each on 8 vCPUs (AMD EPYC 9755).", "r²SCAN+rVV10 points that relax a cluster (first steps chosen on PET-MAD-S v1.6.0, corrected to them), in the DFT code, 3 runs (82 atoms): 45 to 72 s each on 8 vCPUs (AMD EPYC 9755).", "r²SCAN+rVV10 points that relax a cluster, with the search for lower states (first steps chosen on PET-OMat-S v1.0.0, corrected to them), in the DFT code, 2 runs (81 to 82 atoms): 163 to 498 s each on 16 vCPUs (AMD EPYC, Intel Xeon).", "r²SCAN+rVV10 points that relax a cluster, with the search for lower states, in the DFT code, 3 runs (81 to 82 atoms): 202 to 603 s each on 16 vCPUs (AMD EPYC, Intel Xeon).", "r²SCAN+rVV10 points that relax a cluster, with the search for lower states (first steps chosen on PET-MAD-S v1.6.0, corrected to them), in the DFT code, 2 runs (82 atoms): 449 to 765 s each on 16 vCPUs (AMD EPYC 9755, Intel Xeon).", "PBEsol points that relax a cluster, with the search for lower states, in the DFT code, 2 runs (81 to 82 atoms): 157 to 200 s each on 16 vCPUs (AMD EPYC, AMD EPYC 9755).", "rev-vdW-DF2 points that relax a cluster, with the search for lower states, in the DFT code, 2 runs (81 to 82 atoms): 95 to 135 s each on 16 vCPUs (AMD EPYC, AMD EPYC 9755).", "HSE06+D3(BJ) single point of a cluster on its slab, with the search for lower states, in the DFT code, 3 runs (81 to 82 atoms): 37 to 43 s each on one H100.", "r²SCAN+rVV10 single points of a cluster lifted off its slab, with the search for lower states, in the DFT code, 2 runs (2 atoms): 112 to 323 s each on 8 vCPUs (AMD EPYC 9755, Intel Xeon).", "PBEsol points that relax a cluster, with the search for lower states (first steps chosen on PET-MAD-S v1.6.0, corrected to them), in the DFT code (82 atoms): 89 s on 16 vCPUs (AMD EPYC).", "rev-vdW-DF2 points that relax a cluster, with the search for lower states (first steps chosen on PET-MAD-S v1.6.0, corrected to them), in the DFT code (82 atoms): 98 s on 16 vCPUs (AMD EPYC).", "r²SCAN+rVV10 relaxation of a clean slab (80 atoms): 55 s on 16 vCPUs (AMD EPYC).", "test of whether clusters break a slab's bonds, on the learned potential PET-MAD-S v1.6.0 (84 atoms): 108 s on 4 vCPUs (Intel Xeon).", "test of whether clusters break a slab's bonds, on the learned potential PET-OMat-S v1.0.0 (84 atoms): 95 s on 4 vCPUs (AMD EPYC).", "drawing of a cluster's random starts, 14 runs (81 to 86 atoms): 2 to 6 s each on 4 vCPUs (AMD EPYC, Intel Xeon).", "r²SCAN+rVV10 points that relax a cluster (first steps chosen on PET-OMat-S v1.0.0, corrected to them), in the DFT code, 2 runs (81 atoms): 89 to 133 s each on 8 vCPUs (AMD EPYC 9755, Intel Xeon).", "PBEsol relaxation of a clean slab, 2 runs (80 atoms): 13 to 35 s each on 16 vCPUs (AMD EPYC).", "rev-vdW-DF2 relaxation of a clean slab, 2 runs (80 atoms): 22 to 52 s each on 16 vCPUs (AMD EPYC).", "r²SCAN+rVV10 single point of a clean slab, with the search for lower states, in the DFT code (80 atoms): 62 s on 16 vCPUs (AMD EPYC).", "r²SCAN+rVV10 states of a free atom in the DFT code (1 atoms): 66 s on 8 vCPUs (AMD EPYC).", "r²SCAN+rVV10 single point of a clean slab, for its band edges, in the DFT code (80 atoms): 10 s on one H200.", "PBEsol single point of a clean slab, with the search for lower states, in the DFT code (80 atoms): 42 s on 16 vCPUs (AMD EPYC).", "PBEsol states of a free atom in the DFT code (1 atoms): 16 s on 8 vCPUs (AMD EPYC).", "rev-vdW-DF2 single point of a clean slab, with the search for lower states, in the DFT code (80 atoms): 49 s on 16 vCPUs (AMD EPYC).", "rev-vdW-DF2 states of a free atom in the DFT code (1 atoms): 38 s on 8 vCPUs (AMD EPYC).", "HSE06+D3(BJ) single point of a clean slab, with the search for lower states, in the DFT code (80 atoms): 26 s on one H200.", "HSE06+D3(BJ) states of a free atom in the DFT code (1 atoms): 33 s on 8 vCPUs (AMD EPYC).", "HSE06+D3(BJ) single point of a clean slab, for its band edges, in the DFT code (80 atoms): 11 s on one H100."]}